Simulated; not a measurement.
{"series": "NH₂ replaced by X (3.0 per nm², or 1/4 for each (1×1) cell of the unreconstructed face), on AlN(0001), with NH₂ on three in four of the top Al atoms and NH₃ on the rest", "what_changes": "the halogen X", "about": "These values are gathered from the members' own records, and the series may have further members that aren't given here. A pair of members is compared in the methods that have both. The methods disagree on it if two put it in opposite orders, each by more than any stated margin, and it's otherwise too close to tell if one is within that margin. Signs are counted likewise. A percentage is null where the mean size is within the margin. Agreement between methods doesn't show that they're right.", "quantities": [{"quantity": "the mean energy of NH₂(surface) + HX(g) → X(surface) + NH₃(g), in eV", "methods_and_checks": ["r²SCAN+rVV10, on the lowest structures that a search on learned potentials and DFT's relaxations found. A mean or a change counts from the starting surface. RPBE, rev-vdW-DF2 and HSE06 are single points on the r²SCAN+rVV10 structures and lattice, and of those only rev-vdW-DF2 has dispersion. The cell keeps the untreated lattice, so a modified layer can be strained. Energies have no zero-point, thermal or spin–orbit terms, and none is a barrier. These values haven't been checked against measurements."], "members": [{"member": "F", "note": "The added atoms lie on the surface, and break none of its back bonds.", "r²SCAN+rVV10": -1.63, "RPBE": -1.85, "rev-vdW-DF2": -1.57, "HSE06": -1.68}, {"member": "Cl", "note": "The added atoms lie on the surface, and break none of its back bonds.", "r²SCAN+rVV10": -1.01, "RPBE": -0.94, "rev-vdW-DF2": -0.96, "HSE06": -1.0}, {"member": "Br", "note": "Back bonds broken in the cell, besides those of the atoms that were exchanged: 3. Added atoms that lie beneath a neighbour: 0. Atoms other than H, N, O, S and halogens that lie over 1.2 Å from the starting places that they best match: 1 Al (up to 5.5 Å; 1 lifted by over 1.5 Å, and at most 2.7). New bonds to the starting surface's terminal groups aren't counted, though those can take part. The starting surface had 2 NH₃ more.", "r²SCAN+rVV10": -0.89, "RPBE": -0.97, "rev-vdW-DF2": -0.84, "HSE06": -0.95}], "agreement": {"margin": 0.03, "all methods": {"on_each_member's_sign": {"agree": 3, "disagree": 0}, "on_each_pair's_order": {"agree": 2, "disagree": 0, "too_close_to_tell": 1}}, "RPBE against r²SCAN+rVV10": {"on_each_member's_sign": {"agree": 3, "disagree": 0}, "on_each_pair's_order": {"agree": 2, "disagree": 0, "too_close_to_tell": 1}, "mean_difference": -0.0767, "mean_absolute_difference_as_percent_of_the_mean_size": 10.5, "mean_absolute_difference_in_changes_between_members_as_percent_of_their_mean_size": 39.2}, "rev-vdW-DF2 against r²SCAN+rVV10": {"on_each_member's_sign": {"agree": 3, "disagree": 0}, "on_each_pair's_order": {"agree": 3, "disagree": 0}, "mean_difference": 0.0533, "mean_absolute_difference_as_percent_of_the_mean_size": 4.5, "mean_absolute_difference_in_changes_between_members_as_percent_of_their_mean_size": 1.4}, "HSE06 against r²SCAN+rVV10": {"on_each_member's_sign": {"agree": 3, "disagree": 0}, "on_each_pair's_order": {"agree": 3, "disagree": 0}, "mean_difference": -0.0333, "mean_absolute_difference_as_percent_of_the_mean_size": 3.4, "mean_absolute_difference_in_changes_between_members_as_percent_of_their_mean_size": 9.5}}}, {"quantity": "the rise of the vacuum level over the slab's inside, in eV", "methods_and_checks": [{"for": ["F", "Cl"], "about": "r²SCAN+rVV10, on the lowest structures that a search on learned potentials and DFT's relaxations found. A mean or a change counts from the starting surface. RPBE, rev-vdW-DF2 and HSE06 are single points on the r²SCAN+rVV10 structures and lattice, and of those only rev-vdW-DF2 has dispersion. The cell keeps the untreated lattice, so a modified layer can be strained. Energies have no zero-point, thermal or spin–orbit terms, and none is a barrier. These values haven't been checked against measurements."}, {"for": ["Br"], "about": "r²SCAN+rVV10, on the lowest structures that a search on learned potentials and DFT's relaxations found. A mean or a change counts from the starting surface. RPBE, rev-vdW-DF2 and HSE06 are single points on the r²SCAN+rVV10 structures and lattice, and of those only rev-vdW-DF2 has dispersion. The cell keeps the untreated lattice, so a modified layer can be strained. Energies have no zero-point, thermal or spin–orbit terms, and none is a barrier. These values haven't been checked against measurements. A rebuilt layer's shift of levels depends on the structure that its search ended in, which all the methods share. In 76 such layers a second search moved it by a mean 22% (0.24 eV) in r²SCAN+rVV10, and by up to 2 eV, with a change of sign. It moved 78 plain overlayers' shifts by a mean 4%, and seven of those by 0.05 to 0.5 eV."}], "members": [{"member": "F", "r²SCAN+rVV10": 0.5, "RPBE": 0.48, "rev-vdW-DF2": 0.48, "HSE06": 0.53}, {"member": "Cl", "r²SCAN+rVV10": 0.97, "RPBE": 0.93, "rev-vdW-DF2": 0.92, "HSE06": 0.99}, {"member": "Br", "r²SCAN+rVV10": 1.52, "RPBE": 1.48, "rev-vdW-DF2": 1.46, "HSE06": 1.55}], "agreement": {"margin": 0.03, "all methods": {"on_each_member's_sign": {"agree": 3, "disagree": 0}, "on_each_pair's_order": {"agree": 3, "disagree": 0}}, "RPBE against r²SCAN+rVV10": {"on_each_member's_sign": {"agree": 3, "disagree": 0}, "on_each_pair's_order": {"agree": 3, "disagree": 0}, "mean_difference": -0.0333, "mean_absolute_difference_as_percent_of_the_mean_size": 3.3, "mean_absolute_difference_in_changes_between_members_as_percent_of_their_mean_size": 2.0}, "rev-vdW-DF2 against r²SCAN+rVV10": {"on_each_member's_sign": {"agree": 3, "disagree": 0}, "on_each_pair's_order": {"agree": 3, "disagree": 0}, "mean_difference": -0.0433, "mean_absolute_difference_as_percent_of_the_mean_size": 4.3, "mean_absolute_difference_in_changes_between_members_as_percent_of_their_mean_size": 3.9}, "HSE06 against r²SCAN+rVV10": {"on_each_member's_sign": {"agree": 3, "disagree": 0}, "on_each_pair's_order": {"agree": 3, "disagree": 0}, "mean_difference": 0.0267, "mean_absolute_difference_as_percent_of_the_mean_size": 2.7, "mean_absolute_difference_in_changes_between_members_as_percent_of_their_mean_size": 1.0}}}, {"quantity": "the energy to take off AlX₃(g), in eV", "methods_and_checks": ["r²SCAN+rVV10. Each value is one local removal from the lowest structure that a search found, with ligands from within 5 Å. What stays behind was only relaxed, so a value is an upper bound, and can jump by several eV between members with the atom that was within reach and how well its hole heals. All the methods share those structures, so their agreement doesn't make such a jump a trend in etching. None has been checked against a measurement. RPBE, rev-vdW-DF2 and HSE06 are single points on the r²SCAN+rVV10 structures and lattice, and of those only rev-vdW-DF2 has dispersion. The cell keeps the untreated lattice, so a modified layer can be strained. Energies have no zero-point, thermal or spin–orbit terms, and none is a barrier."], "members": [{"member": "F", "note": "Bonds cut: 4 Al–N and 3 Al–F. It had none of its 3 ligands, and took 3 from other atoms. With the rest in its lowest known form it would be 7.52 eV in r²SCAN+rVV10.", "r²SCAN+rVV10": 8.96, "RPBE": 6.89, "rev-vdW-DF2": 8.29, "HSE06": 8.05}, {"member": "Cl", "note": "Bonds cut: 3 Al–N and 2 Al–Cl. It had 1 of its 3 ligands, and took 2 from other atoms. With the rest in its lowest known form it would be 6.30 eV in r²SCAN+rVV10.", "r²SCAN+rVV10": 7.87, "RPBE": 4.89, "rev-vdW-DF2": 7.29, "HSE06": 6.66}, {"member": "Br", "note": "Bonds cut: 3 Al–N and 2 Al–Br. It had 1 of its 3 ligands, and took 2 from other atoms.", "r²SCAN+rVV10": 5.94, "RPBE": 3.4, "rev-vdW-DF2": 5.36, "HSE06": 4.97}], "agreement": {"margin": 0.03, "all methods": {"on_each_member's_sign": {"agree": 3, "disagree": 0}, "on_each_pair's_order": {"agree": 3, "disagree": 0}}, "RPBE against r²SCAN+rVV10": {"on_each_member's_sign": {"agree": 3, "disagree": 0}, "on_each_pair's_order": {"agree": 3, "disagree": 0}, "mean_difference": -2.53, "mean_absolute_difference_as_percent_of_the_mean_size": 33.3, "mean_absolute_difference_in_changes_between_members_as_percent_of_their_mean_size": 30.1}, "rev-vdW-DF2 against r²SCAN+rVV10": {"on_each_member's_sign": {"agree": 3, "disagree": 0}, "on_each_pair's_order": {"agree": 3, "disagree": 0}, "mean_difference": -0.61, "mean_absolute_difference_as_percent_of_the_mean_size": 8.0, "mean_absolute_difference_in_changes_between_members_as_percent_of_their_mean_size": 3.0}, "HSE06 against r²SCAN+rVV10": {"on_each_member's_sign": {"agree": 3, "disagree": 0}, "on_each_pair's_order": {"agree": 3, "disagree": 0}, "mean_difference": -1.03, "mean_absolute_difference_as_percent_of_the_mean_size": 13.6, "mean_absolute_difference_in_changes_between_members_as_percent_of_their_mean_size": 9.9}}}]}